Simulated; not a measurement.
{"property": "energy of slip along a plane", "host": "CdTe", "host_structure": "zinc-blende", "slip": "slip by 1/2[1 -1 0] on (1 1 1), in the shuffle set", "condition": "−3% of normal strain", "series": ["The slip by 1/2[1 -1 0] on (1 1 1), in the shuffle set in zinc-blende CdTe, by normal strain"], "definition": "It's the generalised stacking-fault energy: the excess over the perfect crystal, for each unit of area, as the crystal above a plane slips on that below. Its highest value is the unstable fault energy, and isn't a dislocation's Peierls barrier. On the straight path the atoms and the cell relax only along the normal. Its second half mirrors its first. On the free path they also relax sideways, at right angles to the vector. No atom relaxes along the vector, and the plane keeps its smallest cell, so a lower route may exist. The strain lies along the normal, with the plane's lattice held. Every functional's energy is at r²SCAN's constant normal stress, and counts the work done against that, which is most of the strain's effect, so their agreement on it says little.", "method": "r²SCAN, with plane waves and PAW, in a leaning periodic cell of 12 atoms with no vacuum, and one slip plane in its 22 Å. The learned potential PET-MAD mapped 187 shifts, up to 1.6 Å to either side of the straight path, in the unstrained neutral crystal. Its lowest route gave the free path's starts. The plane waves faded out smoothly about a cutoff of 390 eV, with Gaussian smearing of 0.05 eV, and energies are taken to zero width. It was relaxed on 6×6×1 (generalised) k-points, and its energy is on 10×10×1 (generalised). The DFT code's search for lower electronic states ran on each final structure, and included magnetic ones. HSE06, PBEsol and LDA repeated the highest points as single points on r²SCAN's structures, at 300, 300 and 300 eV. The structures were scaled by 0.990 for PBEsol and 0.977 for LDA, which brings the pure host to that functional's own volume. HSE06 took the coarser mesh, and its energies add r²SCAN's change from that to the finer one. There is no spin–orbit coupling, and no vibration or temperature. Neighbours are listed out to 3.46 Å, or to 1.22 times the nearest one's distance if that is more.", "known_errors": "The energy of slip hasn't been checked against measurements. Cells half as long again moved six curves' tops by 0.3% on average. A search on a wider grid, with about four times the points, found no lower unbroken path for any of 20 curves drawn at random. The effect of strain or of carriers hasn't been checked against measurements.", "geometry_r2SCAN": {"vector_in_the_printed_cells_ang": [2.318, -4.016, 0.0], "its_length_ang": 4.637, "gap_between_the_atomic_planes_ang": 2.804}, "straight_path": {"highest_energy_mJ_per_m2": {"r2SCAN": 471, "HSE06": 495, "PBEsol": 435, "LDA": 460}, "agreement": "The methods agree on the sign. They span 60, or 13% of their mean size.", "its_share_of_the_vector": 0.5, "steepest_slope_r2SCAN_GPa": 3.54, "curve_r2SCAN": {"share_of_the_vector": [0.062, 0.125, 0.188, 0.25, 0.312, 0.375, 0.438, 0.5], "energy_mJ_per_m2": [9.3, 37.8, 86.7, 157, 248, 350, 436, 471], "restoring_stress_GPa": [0.65, 1.33, 2.06, 2.81, 3.41, 3.44, 2.29, 0.0], "expansion_along_the_normal_ang": [0.0, -0.02, -0.04, -0.06, -0.07, -0.07, -0.07, -0.06], "gap_on_the_mesh_eV": [1.83, 1.79, 1.72, 1.62, 1.5, 1.38, 1.29, 1.26], "shortest_distance_across_the_plane_ang": ["Cd–Te 2.81", "Cd–Te 2.82", "Cd–Te 2.85", "Cd–Te 2.89", "Cd–Te 2.96", "Cd–Te 3.06", "Cd–Te 3.22", "Cd–Te 3.40"]}, "at_the_highest_point_r2SCAN": {"on_the_coarser_mesh_mJ_per_m2": 471, "nearest_inequivalent_atoms": [{"element": "Cd", "height_ang": -5.06, "neighbours_ang": "1 Te at 2.810, 3 Te at 2.815", "bader_charge_e": 0.6}, {"element": "Te", "height_ang": -2.25, "neighbours_ang": "1 Cd at 2.810, 3 Cd at 2.859", "bader_charge_e": -0.57}, {"element": "Cd", "height_ang": -1.25, "neighbours_ang": "3 Te at 2.859, 2 Te at 3.403", "bader_charge_e": 0.68}, {"element": "Te", "height_ang": 1.25, "neighbours_ang": "3 Cd at 2.855, 2 Cd at 3.403", "bader_charge_e": -0.71}, {"element": "Cd", "height_ang": 2.24, "neighbours_ang": "1 Te at 2.796, 3 Te at 2.855", "bader_charge_e": 0.6}, {"element": "Te", "height_ang": 5.03, "neighbours_ang": "1 Cd at 2.796, 3 Cd at 2.811", "bader_charge_e": -0.6}], "cell_ang": [[4.637, 0.0, 0.0], [2.318, 4.016, 0.0], [-1.159, 2.008, 21.972]], "atoms_ang": ["Te 2.318 1.339 1.430", "Cd 4.637 2.677 2.295", "Te 4.637 2.677 5.102", "Cd 2.318 4.016 5.971", "Te 2.318 4.016 8.781", "Cd 2.318 1.339 9.783", "Te 1.159 3.346 12.274", "Cd 3.478 4.685 13.265", "Te 3.478 4.685 16.062", "Cd 3.478 2.008 16.920", "Te 3.478 2.008 19.729", "Cd 1.159 3.346 20.595"]}}, "free_path": {"highest_energy_mJ_per_m2": {"r2SCAN": 351, "HSE06": 391, "PBEsol": 323, "LDA": 342}, "agreement": "The methods agree on the sign. They span 68, or 19% of their mean size.", "its_share_of_the_vector": 0.5, "curve_r2SCAN": {"share_of_the_vector": [0.062, 0.125, 0.188, 0.25, 0.312, 0.375, 0.438, 0.5, 0.562, 0.625, 0.688, 0.75, 0.812, 0.875, 0.938], "energy_mJ_per_m2": [9.3, 36.9, 82.2, 143, 214, 283, 333, 351, 333, 283, 214, 143, 82.2, 37.0, 9.3], "restoring_stress_GPa": [0.64, 1.27, 1.84, 2.32, 2.5, 2.16, 1.23, 0.0, -1.23, -2.16, -2.5, -2.32, -1.84, -1.27, -0.64], "expansion_along_the_normal_ang": [0.0, -0.02, -0.05, -0.09, -0.14, -0.2, -0.26, -0.28, -0.26, -0.2, -0.14, -0.09, -0.05, -0.02, 0.0], "move_to_the_side_ang": [-0.02, -0.07, -0.16, -0.28, -0.44, -0.65, -0.83, -0.92, -0.83, -0.65, -0.44, -0.28, -0.16, -0.07, -0.02], "gap_on_the_mesh_eV": [1.83, 1.79, 1.74, 1.67, 1.59, 1.55, 1.54, 1.42, 1.54, 1.55, 1.59, 1.67, 1.74, 1.79, 1.83], "shortest_distance_across_the_plane_ang": ["Cd–Te 2.81", "Cd–Te 2.82", "Cd–Te 2.84", "Cd–Te 2.88", "Cd–Te 2.95", "Cd–Te 3.04", "Cd–Te 3.19", "Cd–Te 3.38", "Cd–Te 3.19", "Cd–Te 3.04", "Cd–Te 2.95", "Cd–Te 2.88", "Cd–Te 2.84", "Cd–Te 2.82", "Cd–Te 2.81"]}, "at_the_highest_point_r2SCAN": {"on_the_coarser_mesh_mJ_per_m2": 352, "nearest_inequivalent_atoms": [{"element": "Cd", "height_ang": -4.91, "neighbours_ang": "1 Te at 2.807, 2 Te at 2.812, 1 Te at 2.821", "bader_charge_e": 0.6}, {"element": "Te", "height_ang": -2.1, "neighbours_ang": "2 Cd at 2.808, 2 Cd at 2.859", "bader_charge_e": -0.58}, {"element": "Cd", "height_ang": -1.15, "neighbours_ang": "1 Te at 2.809, 2 Te at 2.859, 2 Te at 3.379", "bader_charge_e": 0.69}, {"element": "Te", "height_ang": 1.15, "neighbours_ang": "1 Cd at 2.830, 2 Cd at 2.883, 2 Cd at 3.379", "bader_charge_e": -0.73}, {"element": "Cd", "height_ang": 2.17, "neighbours_ang": "1 Te at 2.795, 1 Te at 2.830, 2 Te at 2.883", "bader_charge_e": 0.61}, {"element": "Te", "height_ang": 4.96, "neighbours_ang": "1 Cd at 2.795, 3 Cd at 2.812", "bader_charge_e": -0.6}], "cell_ang": [[4.637, 0.0, 0.0], [2.318, 4.016, 0.0], [-1.96, 1.546, 21.752]], "atoms_ang": ["Te 2.460 1.420 1.543", "Cd 4.778 2.759 2.408", "Te 4.799 2.771 5.215", "Cd 2.486 4.113 6.085", "Te 2.378 4.050 8.889", "Cd 2.348 1.356 9.844", "Te 0.434 2.927 12.142", "Cd 2.720 4.247 13.163", "Te 2.826 4.309 15.955", "Cd 2.826 1.632 16.815", "Te 2.820 1.628 19.623", "Cd 0.502 2.967 20.489"]}}, "perfect_crystal_r2SCAN": {"space_group": "F-43m (216)", "unstrained_cell_to_which_the_indices_refer": {"a_ang": 6.558, "b_ang": 6.558, "c_ang": 6.558, "alpha": 90.0, "beta": 90.0, "gamma": 90.0}, "bulk_modulus_at_fixed_shape_and_sites_GPa": 40, "unstrained_gap_eV": 1.17, "stress_xx_yy_zz_GPa_tension_positive": [-0.9, -0.9, -2.1], "atoms": [{"element": "Te", "neighbours_ang": "1 Cd at 2.804, 3 Cd at 2.815", "bader_charge_e": -0.61}, {"element": "Cd", "neighbours_ang": "1 Te at 2.804, 3 Te at 2.815", "bader_charge_e": 0.61}]}, "run_times": ["r²SCAN relaxation of the perfect crystal, in the DFT code (2 atoms): 9 s on 8 vCPUs (AMD EPYC).", "a search of paths of slip on the learned potential PET-MAD (6 atoms): 25 s on 16 vCPUs (AMD EPYC).", "r²SCAN single points of the perfect crystal, in the DFT code (12 atoms): 42 s on 8 vCPUs (AMD EPYC 9755).", "r²SCAN relaxations and single points along a slip, in the DFT code, 3 runs (12 atoms): 83 to 1,672 s each on 16 vCPUs (AMD EPYC, Intel Xeon, Intel Xeon 6975P-C).", "HSE06 single points on r²SCAN's structures, in the DFT code (12 atoms): 296 s on 16 vCPUs (Intel Xeon Platinum 8488C).", "PBEsol search for the perfect crystal's volume, in the DFT code (2 atoms): 4 s on 8 vCPUs (AMD EPYC).", "PBEsol single points on r²SCAN's structures, in the DFT code (12 atoms): 98 s on 16 vCPUs (Intel Xeon).", "LDA search for the perfect crystal's volume, in the DFT code (2 atoms): 3 s on 8 vCPUs (AMD EPYC).", "LDA single points on r²SCAN's structures, in the DFT code (12 atoms): 124 s on 16 vCPUs (Intel Xeon)."]}